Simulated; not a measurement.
{"reaction": "CoCl2 + SiH4 → CoH(SiH3)Cl2", "what": "Oxidative addition in the gas: the metal inserts into the Si–H bond of SiH4.", "about": "One reaction of two uncharged molecules in the gas. The first is a precursor for atomic layer or chemical vapour deposition, a fragment of one or the product of its earlier exchanges, and the other a co-reactant, etchant, by-product or radical that it may meet. Such reactions run where doses overlap, and are only analogues of those on a surface. The reaction was listed by rule, so the same pair may react faster in another way, and its molecules may never have been made. Each is taken as a monomer, though some, such as BH3 and many of Al's, dimerise. Formulas show which atoms are joined, and no multiple bonds.", "method": {"program": "PySCF 2.15.1, in Gaussian basis sets with density fitting. Elements beyond Kr have scalar-relativistic core potentials, and lighter ones no relativity.", "search": "The learned potential OrbMol-v2 searched each molecule's shapes, conformers and spins. It sought the path from random guesses with the bonds half made, and by drawing the free molecules together, and followed each saddle down on both sides. Isomers of one complex are taken to interconvert freely.", "structures": "The lowest few forms of each molecule and the lowest path's saddles were relaxed in ωB97X-D3(BJ), in def2-TZVP with def2-SVP on C and H. So were that path's intermediates, and the reactants' complex and the deepest one where the potential binds them by over 34 kJ/mol, in one whole spin. That functional also gave the harmonic vibrations (by finite differences), the dipoles, the Mayer bond orders and the Hirshfeld charges, whose free atoms are spherical, spin-restricted Hartree–Fock ones.", "energies": "Single points on those structures in def2-TZVPD, with no counterpoise correction. ωB97M-V is the main method, and each molecule has the spin that is lowest in it. Open shells are unrestricted, and so is a singlet saddle, pair's complex or molecule with a partly filled d shell, where ωB97X-D3(BJ) finds that lower. Those states were tested for stability only in that functional, from which the others start. The d⁰ molecules of Cr, Ru and Os were tested too, unless a doubt says otherwise, but are taken as open shells only where all four functionals prefer that by 8 kJ/mol or more, since exact exchange favours it. Other singlet molecules are restricted and untested. r²SCAN has no exact exchange, and usually puts barriers too low. Spin–orbit coupling is left out, but for the levels of free O, OH and halogen atoms, which are from separate first-order PBE0 runs in our DFT code.", "CCSD(T)": "On restricted Hartree–Fock orbitals with a frozen core, in def2-TZVPP, plus MP2's change on going to def2-QZVPP. It isn't extrapolated to a complete basis. Transition metals' outer s and p shells, and the d shells of Ga to Br and In to I, are correlated in these valence bases with no counterpoise correction, which overbinds their saddles and complexes (by up to 26 kJ/mol, or 39%, in a few tests in MP2).", "thermal_terms": "Ideal gases at 1 bar, of rigid rotors with unscaled harmonic vibrations, each in one conformer. The entropy of modes under about 100 cm⁻¹ is damped by Grimme's formula. All the methods share these terms.", "rates": "Transition-state theory from the free reactants over each saddle, with Eckart's tunnelling. That is in series with their meeting, as hard spheres 5 Å across, and with the products' parting, by detailed balance with such a meeting (or for a single product, with its falling apart at kT/h). They're forward rates, in the limit of high pressure, with any complex in a steady state. An error of 10 kJ/mol changes one eightfold at 300 °C. The shared entropies' error can be tenfold too, and isn't in the spread."}, "known_errors": ["Against measurements on small molecules, ωB97M-V missed three of our five marks. Its reaction enthalpies are off by 7 kJ/mol on average (8%) in 27 cases with no transition metal, which passed, and by 20 (24%) in 14 with one, which missed. Its 16 rates of abstraction are off threefold on average, which passed. Its 12 other rates are off twentyfold, and their changes between like cases by 106%, which missed. The worst are its only two of transition metals: Ti(NMe2)4 with NH3 is ten million times too slow, for no known reason, and Fe(CO)4 with H2, which changes spin, 20,000 times too fast. Its 20 activation energies are off by 7 kJ/mol (42%), which missed. In that order CCSD(T), which lacks that Ti case, is off by 6%, 16%, elevenfold, eightfold and 21%. Four more cases have no calculated rate. Nearly all the rates are of silanes and germanes, and none is of Mo, W, Ru, Rh or Ir, nor of an exchange between centres, a silylation, an addition to an oxo or a transfer of O.", "In 47 random cases with a rate, most of them small, a separate search from other random starts gave one over ten times higher in 1 (2%), by 300,000 times, and over ten times lower in 2.", "DFT refines only the potential's lowest saddle for a stage, unless that fails. "], "caution": "Some of these results are doubtful; see the notes after them.", "molecules": {"CoCl2": {"spin": "quartet", "charges_e": ["Co +0.44"], "dipole_D": 0.0, "symmetry_number": 2}, "SiH4": {"spin": "singlet", "reacting_bonds": ["Si–H 1.48 Å, order 0.96"], "charges_e": ["Si +0.29"], "dipole_D": 0.0, "symmetry_number": 12}, "CoH(SiH3)Cl2": {"spin": "sextet", "reacting_bonds": ["Co–Si 2.73 Å, order 0.41", "Co–H 1.65 Å, order 0.72"], "charges_e": ["Co +0.30"], "dipole_D": 2.36, "symmetry_number": 1}}, "the_parted_bond_in_the_product": "Si–H 3.75 Å, order 0.00", "reaction_enthalpy_at_298_K_kJ_mol": {"ωB97M-V": 320.2, "PW6B95-D3(BJ)": 296.2, "PBE0-D3(BJ)": 277.0, "r²SCAN-D4": 227.7, "CCSD(T)": 304.4, "range": "92.5 kJ/mol, 32% of their mean size", "signs": "agree"}, "of_which_zero_point_kJ_mol": -8.0, "reaction_entropy_at_298_K_J_mol_K": -87.7, "ωB97M-V_reaction_free_energy_at_1_bar_kJ_mol": {"100 °C": 353.2, "200 °C": 362.2, "300 °C": 370.8, "400 °C": 379.3}, "paths": [{"whole_spin": "quartet", "tries": 240, "path": "None was found, which doesn't show that the reaction is slow."}, {"whole_spin": "sextet", "tries": 192, "path": "The lowest that one search found. A lower one may exist.", "another_search": "Those tries were in two searches, and the other's path is 0.0 powers of ten slower at 300 °C in ωB97M-V.", "stages": [{"saddle_between": "an intermediate with both the old and the new bonds and the product, by descents in DFT", "imaginary_mode_cm-1": "1326i", "enthalpy_over_the_free_reactants_at_298_K_kJ_mol": {"ωB97M-V": 418.5, "PW6B95-D3(BJ)": 383.1, "PBE0-D3(BJ)": 358.9, "r²SCAN-D4": 303.7, "CCSD(T)": 367.4, "range": "114.8 kJ/mol, 31% of their mean size", "signs": "agree"}, "of_which_zero_point_kJ_mol": -6.0, "entropy_at_298_K_J_mol_K": -99.1, "parting": ["Si–H 1.86 Å, order 0.27"], "forming": ["Co–Si 2.87 Å, order 0.37", "Co–H 1.63 Å, order 0.72"], "charge_on_the_first_reactants_atoms_e": -0.01, "spin_on_them": 4.43, "structure_Å": "Co 0.00 0.00 0.00; Cl -0.83 0.00 1.94; Cl 1.71 1.23 -0.17; Si 1.74 -2.10 0.90; H 2.27 -1.26 1.99; H 1.02 -3.29 1.41; H 2.79 -2.48 -0.07; H 0.46 -1.53 -0.33"}]}], "rates": {"whole_spin": "sextet", "caution": "Some of these results are doubtful; see the notes after them.", "°C": [100, 200, 300, 400], "log10_rate_constant_cm3_per_molecule_and_s": {"ωB97M-V": [-69.6, -57.3, -49.2, -43.4], "PW6B95-D3(BJ)": [-64.6, -53.4, -45.9, -40.7], "PBE0-D3(BJ)": [-61.3, -50.7, -43.7, -38.8], "r²SCAN-D4": [-53.5, -44.6, -38.7, -34.5], "CCSD(T)": [-62.5, -51.6, -44.5, -39.5], "range": [16.1, 12.7, 10.5, 8.9]}, "ωB97M-V_log10_chance_per_collision": [-60.2, -48.0, -39.9, -34.2], "ωB97M-V_limited_at_300_°C_by": "a saddle", "ωB97M-V_tunnelling_factor_at_the_highest_saddle": [3.9, 2.2, 1.7, 1.4], "notes_on_the_results": {"caution": ["The quartet path has no rate, and may lie lower, so the real rate may be far higher than the one given."]}}, "doubts": ["A single product has to lose its energy in collisions, so at a reactor's low pressure the rate can be far lower, or the product may fall apart in another way.", "Some of these results are doubtful; see the notes after them."], "notes_on_the_results": {"caution": ["No quartet minimum was found for CoH(SiH3)Cl2. In ωB97X-D3(BJ) every such start rearranged, the best to a form at least 352 kJ/mol lower, in which a new H–Si bond has formed. So the values below are for a high-lying sextet, and not for what the pair would really form."], "doubts": ["CCSD(T) is unsure for CoH(SiH3)Cl2, whose T1 diagnostic is 0.060.", "In ωB97X-D3(BJ) CoH(SiH3)Cl2 has a quartet form at least 352 kJ/mol lower, in which a new H–Si bond has formed, so it may not last.", "CCSD(T) is unsure for the sextet saddle, whose T1 diagnostic is 0.065.", "DFT didn't confirm the potential's lowest saddle for a stage of the sextet path, so the one given is from its next, which was up to 39 kJ/mol higher.", "In DFT the sextet path stops at an intermediate, and the rest of the way wasn't followed, so a higher saddle may have been missed.", "The rate is the sextet path's, which the reactants in their lowest spins can reach only by a change of spin. That crossing wasn't calculated, and can make it far slower.", "The quartet path has no rate, and may lie lower, so the real rate may be far higher than the one given."]}, "run_times": ["search over shapes, conformers and spins, with the learned potential OrbMol-v2, 3 runs (3 to 8 atoms): 10 to 31 s each on 4 vCPUs (AMD EPYC, Intel Xeon).", "ωB97X-D3(BJ) relaxations and vibrations, and single points in four functionals, in PySCF, 2 runs (3 to 8 atoms): 1,022 to 3,727 s each on 16 vCPUs (AMD EPYC).", "ωB97X-D3(BJ) relaxations and vibrations, and single points in four functionals, in PySCF (5 atoms): 24 s on 4 vCPUs (AMD EPYC).", "search for a reaction's path, with the learned potential OrbMol-v2, 4 runs (8 atoms): 133 to 303 s each on 16 vCPUs (AMD EPYC).", "ωB97X-D3(BJ) saddle search and vibrations, and single points in four functionals, in PySCF, 2 runs (8 atoms): 1,042 to 3,373 s each on 8 vCPUs (AMD EPYC, Intel Xeon).", "CCSD(T) in a triple-zeta basis, and MP2 in that and a quadruple-zeta one, in PySCF, 3 runs (8 atoms): 3,320 to 4,017 s each on 16 vCPUs (AMD EPYC).", "CCSD(T) in a triple-zeta basis, and MP2 in that and a quadruple-zeta one, in PySCF (3 atoms): 379 s on 8 vCPUs (AMD EPYC).", "CCSD(T) in a triple-zeta basis, and MP2 in that and a quadruple-zeta one, in PySCF (5 atoms): 38 s on 4 vCPUs (AMD EPYC)."]}